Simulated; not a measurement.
{"property": "how strain changes a point defect's energies", "host": "zinc-blende InP", "formula": "InP", "defect": "Nb on a site of In", "symbol": "Nb_In", "method": "Plane-wave PAW DFT, in a supercell of 256 sites with one k-point away from Γ, Gaussian smearing of 0.01 eV and no symmetry, at 0 K and without vibrations, dispersion or spin–orbit coupling. Each charge starts from its own lowest site, structure and spin, which a search of many sites, rebonded shapes and random moves had found in r²SCAN and HSE06, without strain. HSE06 relaxed the atoms to 0.005 eV/Å without strain, and to 0.01 at each strain of the series. DD-r²SCAN and r²SCAN each moved the atoms again, without strain. Each method has its own lattice and elastic constants, and its cutoff's middle is 390 eV in HSE06, 450 eV in DD-r²SCAN and 450 eV in r²SCAN. DD-r²SCAN is a dielectric-dependent global hybrid on r²SCAN, whose 10.3% of exact exchange is the inverse of r²SCAN's optical permittivity. Each relaxed cell was searched for lower electronic states, with an open shell's net spin held. A strained one starts from the unstrained structure and magnetic order, so another form may come lower under strain. Dipoles come from the stress less the perfect supercell's, averaged over the defect's own symmetry. Charged formation energies have Kumagai and Oba's correction, with r²SCAN's static permittivity and its slope in the strain. Their dipoles take the band edge's own slope, in place of the program's estimated offset.", "known_error": "Against measurements, and as a share of their mean size, HSE06 missed the volumes of 12 dopants in Si, Ge, GaAs and diamond by 20% on average, the pressure shifts of 16 levels in Si, Ge, GaAs and InP by 19%, and the traceless dipoles of 6 defects in Si and diamond by 26%, with every clear sign right. Most of those levels' shifts are largely the band's own. No other host was checked, and so no oxide or nitride.", "definitions": "Strain and stress are positive in tension. The conventional cell's a lies along x and its b in the plane of x and y, and tensors are listed as xx, yy, zz, yz, xz and xy. The elastic dipole is minus the formation energy's slope in the strain, with the atoms' chemical potentials fixed. The relaxation volume is that energy's slope in the pressure, where 1 Å³ is 6.24 meV/GPa. It's the crystal's change of volume at a fixed number of sites. An atom's listed neighbours are only its nearest, and may leave out bonds that are over about a tenth longer. A charged defect's values depend on where its electrons go, and have the Fermi level tied to the valence band's top unless they name the conduction band. Where a strain splits either edge, dipoles and slopes take its mean, while the series takes the highest valence state and the lowest conduction one. Under biaxial strain the crystal is a film on the named plane with a free face, and under uniaxial stress a bar along the named direction with free sides, both by linear elasticity. Slopes are for the printed orientation under each equivalent plane or direction. The series takes at each sign the one that lowers the energy most, as if the defect could turn. Each charge is oriented and turned by itself, so the difference of two charges' printed slopes needn't be a level's.", "notes": [], "host_crystal": {"space_group": "F-43m", "a_b_c_Å": {"HSE06": [5.902, 5.902, 5.902], "DD-r²SCAN": [5.892, 5.892, 5.892], "r²SCAN": [5.907, 5.907, 5.907]}, "volume_per_atom_Å3": {"HSE06": 25.7, "DD-r²SCAN": 25.57, "r²SCAN": 25.76}, "bulk_modulus_GPa": {"HSE06": 69, "DD-r²SCAN": 71, "r²SCAN": 68}, "elastic_constants_in_HSE06_GPa": {"C11": 100, "C12": 54, "C44": 47}, "band_gap_eV": {"HSE06": 1.36, "DD-r²SCAN": 1.53, "r²SCAN": 1.03}, "gap_under_pressure_meV_per_GPa": {"HSE06": 88.5, "DD-r²SCAN": 87.7, "r²SCAN": 85.5}, "dipole_to_add_per_unit_charge_for_the_conduction_band_in_HSE06_eV": [6.1, 6.1, 6.1, 0.0, 0.0, 0.0]}, "states": [{"charge": 2, "net_spin_μB": 0, "structure_in_HSE06": {"point_group_within_0.04_Å": "-43m", "in_words": "One Nb has 4 P at 2.41 Å, and lies on a site of In, which in the perfect crystal has 4 neighbours at a mean 2.56 Å.", "nearest_atoms_Å": ["Nb 0.00 0.00 0.00", "P -1.39 -1.39 -1.39", "P 1.39 1.39 -1.39", "P 1.39 -1.39 1.39", "P -1.39 1.39 1.39"]}, "Bader_charges_and_volumes_in_HSE06": "Nb +1.60 e and 17.1 Å³; the perfect host's In +0.99 e and 21.4 Å³; the perfect host's P -0.99 e and 30.0 Å³", "elastic_dipole_eV": {"HSE06": [0.2, 0.2, 0.2, 0.0, 0.0, 0.0], "DD-r²SCAN": [0.4, 0.4, 0.4, 0.0, 0.0, 0.0], "r²SCAN": [0.4, 0.4, 0.4, 0.0, 0.0, 0.0]}, "relaxation_volume_Å3": {"HSE06": 0.6, "DD-r²SCAN": 0.9, "r²SCAN": 0.9}, "relaxation_volume_with_the_Fermi_level_at_the_conduction_band_Å3": {"HSE06": 28.9, "DD-r²SCAN": 29.0, "r²SCAN": 28.3}, "slopes_of_the_formation_energy": {"meV_per_%_of_biaxial_strain": {"(0 0 1), (0 1 0), (1 0 0)": {"HSE06": -2, "DD-r²SCAN": -4, "r²SCAN": -4}}, "meV_per_%_of_strain_under_uniaxial_stress": {"[1 1 0], [1 -1 0], [1 0 -1], [0 1 1], [0 1 -1], [1 0 1]": {"HSE06": -1, "DD-r²SCAN": -2, "r²SCAN": -2}}}}, {"charge": 1, "net_spin_μB": 1, "structure_in_HSE06": {"point_group_within_0.04_Å": "-42m", "in_words": "One Nb has 4 P at 2.45 Å, and lies on a site of In, which in the perfect crystal has 4 neighbours at a mean 2.56 Å. The largest moments, in μB, are 0.78 on Nb.", "nearest_atoms_Å": ["Nb 0.00 0.00 0.00", "P 1.44 -1.40 1.40", "P -1.44 -1.40 -1.40", "P -1.44 1.40 1.40", "P 1.44 1.40 -1.40"]}, "Bader_charges_and_volumes_in_HSE06": "Nb +1.51 e and 18.0 Å³", "elastic_dipole_eV": {"HSE06": [-0.5, -1.5, -1.5, 0.0, 0.0, 0.0], "DD-r²SCAN": [-0.4, -1.3, -1.3, 0.0, 0.0, 0.0], "r²SCAN": [-0.5, -1.3, -1.3, 0.0, 0.0, 0.0]}, "relaxation_volume_Å3": {"HSE06": -2.7, "DD-r²SCAN": -2.3, "r²SCAN": -2.4}, "relaxation_volume_with_the_Fermi_level_at_the_conduction_band_Å3": {"HSE06": 11.5, "DD-r²SCAN": 11.8, "r²SCAN": 11.3}, "slopes_of_the_formation_energy": {"meV_per_%_of_biaxial_strain": {"(0 0 1), (0 1 0)": {"HSE06": 4, "DD-r²SCAN": 3, "r²SCAN": 4}, "(1 0 0)": {"HSE06": 24, "DD-r²SCAN": 22, "r²SCAN": 21}}, "meV_per_%_of_strain_under_uniaxial_stress": {"[1 1 0], [1 -1 0], [1 0 -1], [1 0 1]": {"HSE06": 2, "DD-r²SCAN": 1, "r²SCAN": 2}, "[0 1 1], [0 1 -1]": {"HSE06": 12, "DD-r²SCAN": 11, "r²SCAN": 11}}}}, {"charge": 0, "net_spin_μB": 2, "structure_in_HSE06": {"point_group_within_0.04_Å": "-43m", "in_words": "One Nb has 4 P at 2.48 Å, and lies on a site of In, which in the perfect crystal has 4 neighbours at a mean 2.56 Å. The largest moments, in μB, are 1.48 on Nb.", "nearest_atoms_Å": ["Nb 0.00 0.00 0.00", "P -1.43 -1.43 -1.43", "P 1.43 1.43 -1.43", "P 1.43 -1.43 1.43", "P -1.43 1.43 1.43"]}, "Bader_charges_and_volumes_in_HSE06": "Nb +1.37 e and 19.1 Å³", "elastic_dipole_eV": {"HSE06": [-1.5, -1.5, -1.5, 0.0, 0.0, 0.0], "DD-r²SCAN": [-1.4, -1.4, -1.4, 0.0, 0.0, 0.0], "r²SCAN": [-1.6, -1.6, -1.6, 0.0, 0.0, 0.0]}, "relaxation_volume_Å3": {"HSE06": -3.6, "DD-r²SCAN": -3.2, "r²SCAN": -3.7}, "slopes_of_the_formation_energy": {"meV_per_%_of_biaxial_strain": {"(0 0 1), (0 1 0), (1 0 0)": {"HSE06": 14, "DD-r²SCAN": 13, "r²SCAN": 14}}, "meV_per_%_of_strain_under_uniaxial_stress": {"[1 1 0], [1 -1 0], [1 0 -1], [0 1 1], [0 1 -1], [1 0 1]": {"HSE06": 7, "DD-r²SCAN": 6, "r²SCAN": 7}}}}], "levels": [{"transition": "(+2/+1)", "above_the_valence_band_eV": {"HSE06": 0.25, "DD-r²SCAN": 0.28, "r²SCAN": 0.16}, "growth_of_its_distance_from_the_valence_band_meV_per_GPa": {"HSE06": -20, "DD-r²SCAN": -20, "r²SCAN": -21}, "growth_of_its_distance_from_the_conduction_band_meV_per_GPa": {"HSE06": 109, "DD-r²SCAN": 107, "r²SCAN": 106}}, {"transition": "(+1/0)", "above_the_valence_band_eV": {"HSE06": 0.62, "DD-r²SCAN": 0.62, "r²SCAN": 0.46}, "growth_of_its_distance_from_the_valence_band_meV_per_GPa": {"HSE06": -5, "DD-r²SCAN": -6, "r²SCAN": -8}, "growth_of_its_distance_from_the_conduction_band_meV_per_GPa": {"HSE06": 94, "DD-r²SCAN": 93, "r²SCAN": 93}}], "agreement_of_the_methods": "Each of the defect's volumes and slopes has 3 methods. Of the 12 that aren't close to zero, they agree on every sign, and their range is a median 11% of the largest size. They agree on the order of the charges' volumes.", "series_in_HSE06": {"hydrostatic_pressure": {"volume_change_%": [-1.5, 0.0, 1.5], "pressure_GPa": [1.08, 0.0, -1.0], "band_gap_eV": [1.456, 1.364, 1.272], "charge_+2": {"change_in_formation_energy_meV": [4, 0, -4], "the_same_at_the_conduction_band_meV": [187, 0, -188], "mean_distance_from_Nb_to_its_4_nearest_P_Å": [2.398, 2.406, 2.413]}, "charge_+1": {"change_in_formation_energy_meV": [-18, 0, 18], "the_same_at_the_conduction_band_meV": [74, 0, -75], "mean_distance_from_Nb_to_its_4_nearest_P_Å": [2.437, 2.446, 2.455]}, "charge_0": {"change_in_formation_energy_meV": [-23, 0, 23], "mean_distance_from_Nb_to_its_4_nearest_P_Å": [2.472, 2.482, 2.492]}, "(+2/+1)_above_the_valence_band_eV": [0.225, 0.246, 0.268], "(+1/0)_above_the_valence_band_eV": [0.616, 0.622, 0.627]}, "biaxial_strain_on_(0 0 1)_unless_another_is_named": {"strain_%": [-2.0, -1.0, 0.0, 1.0, 2.0], "stress_GPa": [-2.05, -0.99, 0.0, 0.94, 1.82], "volume_change_per_unit_strain": 0.93, "band_gap_eV": [1.398, 1.384, 1.364, 1.24, 1.119], "rise_of_the_valence_top_beyond_its_mean_slope_meV": [75, 36, 0, 66, 127], "what_spin–orbit_coupling_would_add_to_that_rise_meV": [-3, -2, 0, -21, -28], "charge_+2": {"change_in_formation_energy_meV": [134, 69, 0, 125, 234], "the_same_at_the_conduction_band_meV": [201, 108, 0, -124, -257], "mean_distance_from_Nb_to_its_4_nearest_P_Å": [2.397, 2.401, 2.406, 2.411, 2.416]}, "charge_+1": {"plane": ["(1 0 0)", "(1 0 0)", null, "(0 0 1)", "(0 0 1)"], "change_in_formation_energy_meV": [11, 8, 0, 67, 124], "the_same_at_the_conduction_band_meV": [45, 28, 0, -58, -122], "mean_distance_from_Nb_to_its_4_nearest_P_Å": [2.437, 2.441, 2.446, 2.452, 2.458]}, "charge_0": {"change_in_formation_energy_meV": [-36, -16, 0, 13, 24], "mean_distance_from_Nb_to_its_4_nearest_P_Å": [2.47, 2.476, 2.482, 2.489, 2.496]}, "(+2/+1)_above_the_valence_band_eV": [0.124, 0.185, 0.246, 0.188, 0.136], "(+1/0)_above_the_valence_band_eV": [0.575, 0.598, 0.622, 0.568, 0.522]}, "uniaxial_stress_along_[1 1 0]_unless_another_is_named": {"strain_%": [-1.0, 0.0, 1.0], "stress_GPa": [-0.97, 0.0, 0.94], "volume_change_per_unit_strain": 0.46, "band_gap_eV": [1.339, 1.364, 1.302], "rise_of_the_valence_top_beyond_its_mean_slope_meV": [51, 0, 32], "what_spin–orbit_coupling_would_add_to_that_rise_meV": [-18, 0, -8], "charge_+2": {"change_in_formation_energy_meV": [101, 0, 61], "the_same_at_the_conduction_band_meV": [50, 0, -64], "mean_distance_from_Nb_to_its_4_nearest_P_Å": [2.404, 2.406, 2.408]}, "charge_+1": {"direction": ["[0 1 1]", null, "[1 1 0]"], "change_in_formation_energy_meV": [37, 0, 33], "the_same_at_the_conduction_band_meV": [12, 0, -30], "mean_distance_from_Nb_to_its_4_nearest_P_Å": [2.444, 2.446, 2.449]}, "charge_0": {"change_in_formation_energy_meV": [-8, 0, 6], "mean_distance_from_Nb_to_its_4_nearest_P_Å": [2.479, 2.482, 2.485]}, "(+2/+1)_above_the_valence_band_eV": [0.182, 0.246, 0.218], "(+1/0)_above_the_valence_band_eV": [0.577, 0.622, 0.595]}}, "run_times": ["HSE06 relaxation and search for lower states of the perfect supercell, in the DFT code (256 atoms): 72 s on one H200.", "HSE06 relaxation and search for lower states, in the DFT code, 3 runs (256 atoms): 77 to 209 s each on one H100.", "HSE06 relaxations and searches for lower states under strain of the perfect supercell, in the DFT code, 5 runs (256 atoms): 112 to 225 s each on one H200.", "HSE06 relaxations and searches for lower states under strain, in the DFT code, 3 runs (256 atoms): 535 to 1,428 s each on one H100.", "DD-r²SCAN relaxation and search for lower states of the perfect supercell, in the DFT code (256 atoms): 83 s on one H200.", "DD-r²SCAN relaxation and search for lower states, in the DFT code, 3 runs (256 atoms): 100 to 282 s each on one H100.", "r²SCAN relaxation and search for lower states of the perfect supercell, in the DFT code (256 atoms): 167 s on 32 vCPUs (AMD EPYC).", "r²SCAN relaxation and search for lower states, in the DFT code, 3 runs (256 atoms): 495 to 1,126 s each on 32 vCPUs (AMD EPYC 9755, Intel Xeon 6975P-C)."]}